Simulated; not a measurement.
{"property": "local vibrational modes of a defect", "host": "α-quartz SiO₂", "formula": "SiO2", "defect": "As on a site of Si paired with C on a site of O", "symbol": "As_Si–C_O", "charge": "0", "space_group_of_the_host": "P3_221", "series": ["Local modes of C on a site of O paired with another defect, in α-quartz SiO₂", "Local modes of As_Si–C_O in α-quartz SiO₂, by charge", "Local modes of As_Si–C_O(0) across hosts"], "method": "Every value is calculated by DFT, and not measured, in the plane-wave PAW program VASP 6.6.1, and is in the meta-GGA r²SCAN unless it's under another method's name. The cell has 72 sites, on the lattice of r²SCAN in our DFT code, with one mean-value k-point, a cutoff of 500 eV and the PAW files As_GW, C_GW_new, O_GW_new and Si. Each run began with a rough one in PBEsol. The form and spin that it starts from were the lowest at this charge in HSE06, in a search of many sites, shapes and spins in our DFT code, on an earlier build, in which this charge is stable for some Fermi levels. That leaves out states whose carrier spreads into the host's bands. Such a search misses a lower form in about 4% of cases. r²SCAN relaxed that start, and moved the light atom (C#1) by ±0.02 Å along three axes. The other force constants began as the perfect supercell's in r²SCAN, with guessed springs for new bonds. Those that a local mode needs were then calculated, by further moves along it, until at least 95% of it lay along calculated moves. That analysis is by our own code. To compare methods, the screened hybrid HSE06 and the GGAs PBEsol and RPBE were each set to relax the defect in that cell, and to move it there along the highest of those modes, up to three (only the highest of a degenerate set), allowing for a small change in their shape. All keep that one lattice. Each method's own would change its values. There is no dispersion term, spin–orbit coupling, temperature or zero-point expansion of the lattice.", "lab_check": "For modes of heavier atoms, r²SCAN passed a check against 45 measured lines in semiconductors, with none in an oxide. It found no mode for one. Its harmonic values of the rest were 2.0% off on average and 9% at worst, and its changes between defects in one host were 8% off, with the right sign in 269 of the 270 that were over 3%. HSE06 was about 2% off, and PBEsol and RPBE 3 to 4% too low. Over both H and heavier atoms, 45 isotope shifts were 4.6% off. Most of the measured lines were read in abstracts, reviews and tables, and no mode in a gap of the host's bands was among them.", "known_error": "In 95 defects in oxides, nitrides and other crystals with wide gaps, a cell of about twice this size changed local modes by 0.5% on average and 2.6% at most, but for one that relaxed otherwise. A 2×2×2 k-mesh changed those of about 120 defects by 0.2% on average and 3% at most. Harder PAW files at 950 eV changed 115 defects' modes by 0.5% on average and 7% at most. Moving every atom changed three defects' by at most 0.2%. A mode near a band's edge can count as local in one cell and not in another, and one can be missed if it's weakly localised, above all in a gap, or if it lies mostly on a displaced neighbour. Under 1,000 cm⁻¹ HSE06's values, which come from its forces, are now and then rough. ", "definitions": "A local mode here lies outside the perfect crystal's phonon bands (over 1% above their top, or in a gap and 2.5% clear of them), and has at least 30% of its kinetic energy on the light atoms and their neighbours. The defect's other atoms may have modes of their own, which are given apart, and only where they were calculated and lie over 2% above the bands. The point group is that of the atoms within about 3 Å of the defect, to 0.05 Å. Modes that it makes degenerate are given as one, at their mean, since the cell's shape and its k-points can split them, and can lower the point group too. Wavenumbers are harmonic unless they're called anharmonic, and are for each element's commonest isotope. Whether a mode shows in infrared absorption or Raman scattering isn't calculated. A light atom's force constants and own wavenumbers are with every other atom held, along its three principal axes, and aren't lines of a spectrum. Its quartiles are those of the wavenumbers among which its kinetic energy along that axis is shared once all atoms move. Inside the host's bands these are rough, since they rest mostly on the perfect crystal's force constants, and are no sharp lines. A small v is a vacancy.", "structure_in_r²SCAN": {"shape": "One C lies between the sites, with 1 O at 1.36 Å, 1 Si at 1.85 Å and 1 As at 1.89 Å. One As lies between the sites, with 2 O at 1.79 to 1.81 Å and 1 C at 1.89 Å. A 4-fold site of Si is empty, 1.36 Å from the C and 1.25 Å from the As. A 2-fold site of O is empty, 1.01 Å from the C and 1.38 Å from the As. The two empty sites are 1.62 Å apart. Those two atoms are 1.89 Å apart.", "point_group": "C1", "atoms_Å": {"C#1": "0.000 0.000 0.000", "O#2": "0.192 1.068 -0.820", "Si#3": "-1.424 -0.209 1.159", "As#4": "1.237 -1.428 -0.062"}, "largest_force_left_eV/Å": 0.009}, "electrons_in_r²SCAN": {"net_spin_μB": 1, "moments_in_the_atoms'_spheres_μB": {"C#1": 0.42, "O#2": 0.09}, "least_gap_within_one_spin_at_the_k_point_eV": 2.58, "energies_of_other_net_spins_above_it_unrelaxed_eV": {"3 μB": 4.5}}, "top_of_the_host's_phonon_bands_in_r²SCAN": "1226 cm⁻¹, from the force constants of a perfect cell of 144 sites. Those lack the long-range field of the longest longitudinal optical waves, which may lie higher, or in a gap. Without that field a gap among the optical bands can also close, and a mode in it then isn't listed.", "local_modes": [{"r²SCAN_wavenumber_cm⁻¹": 1304, "degeneracy": 1, "lies": "6% above the host's phonon bands", "motion": "It mainly stretches O#2–C#1.", "shares_of_its_kinetic_energy": {"C#1": 0.49, "O#2": 0.39}, "moves_for_a_longest_of_1": {"C#1": "-0.17 -0.76 0.63", "O#2": "0.00 0.55 -0.55", "Si#3": "0.11 0.00 -0.06"}, "changes_of_bonds_with_those_moves": {"C#1–O#2": 1.76, "C#1–Si#3": -0.73, "C#1–As#4": -0.46}, "direction_of_C#1's_move": "51° from the c axis", "isotopes_in_r²SCAN": [{"change": "¹³C in place of ¹²C at C#1", "wavenumber_cm⁻¹": 1280, "shift_cm⁻¹": -24.1}, {"change": "¹⁸O in place of ¹⁶O at O#2", "wavenumber_cm⁻¹": 1277, "shift_cm⁻¹": -27.6}], "by_method_cm⁻¹": {"r²SCAN": 1304, "HSE06": 1360, "PBEsol": 1322, "RPBE": 1279}, "methods'_range_as_%_of_their_mean": 6.1}, {"r²SCAN_wavenumber_cm⁻¹": 910, "degeneracy": 1, "lies": "in the gap between the host's phonon bands, from 861 to 1062 cm⁻¹, but so near them that the longest longitudinal optical waves, which the cell lacks, may reach it", "motion": "C#1 moves to and fro between Si#3 and As#4, lengthening one distance as it shortens the other: an asymmetric stretch.", "shares_of_its_kinetic_energy": {"C#1": 0.69, "Si#3": 0.12, "O#2": 0.02}, "moves_for_a_longest_of_1": {"C#1": "0.85 -0.36 -0.38", "O#2": "-0.08 0.09 -0.08", "Si#3": "-0.24 0.08 0.12", "As#4": "-0.04 0.03 0.01"}, "changes_of_bonds_with_those_moves": {"C#1–Si#3": 1.1, "C#1–As#4": -0.89}, "direction_of_C#1's_move": "68° from the c axis", "isotopes_in_r²SCAN": [{"change": "¹³C in place of ¹²C at C#1", "wavenumber_cm⁻¹": 886, "shift_cm⁻¹": -24.4}, {"change": "³⁰Si in place of ²⁸Si at Si#3", "wavenumber_cm⁻¹": 907, "shift_cm⁻¹": -3.7}], "by_method_cm⁻¹": {"r²SCAN": 910, "HSE06": 920, "PBEsol": 886, "RPBE": 889}, "methods'_range_as_%_of_their_mean": 3.8}], "light_atoms_in_r²SCAN": [{"atom": "C#1", "neighbours_Å": {"O#2": 1.36, "Si#3": 1.848, "As#4": 1.89}, "principal_axes": [{"axis": "0.17 0.75 -0.64", "force_constant_eV/Å²": 48.3, "own_wavenumber_cm⁻¹": 1046, "quartiles_cm⁻¹": [720, 1210, 1300]}, {"axis": "0.83 -0.46 -0.31", "force_constant_eV/Å²": 33.1, "own_wavenumber_cm⁻¹": 866, "quartiles_cm⁻¹": [910, 910, 910]}, {"axis": "-0.53 -0.48 -0.70", "force_constant_eV/Å²": 7.19, "own_wavenumber_cm⁻¹": 404, "quartiles_cm⁻¹": [340, 430, 460]}]}], "bonds_by_method_Å": {"C#1–O#2": {"r²SCAN": 1.36, "HSE06": 1.348, "PBEsol": 1.349, "RPBE": 1.364}}, "host_crystal": {"primitive_cell_Å": ["4.9192 0.0000 0.0000", "-2.4596 4.2602 0.0000", "0.0000 0.0000 5.4160"], "supercell_matrices": {"72 sites": [[-1, -2, -1], [1, 2, -1], [2, 0, -1]]}}, "run_times": ["r²SCAN relaxation, force constants and local modes, in VASP, in the small cell (72 atoms): 2,600 s on 16 vCPUs (AMD EPYC).", "HSE06 relaxation and displacements, in VASP, in the small cell (72 atoms): 5,080 s on 32 vCPUs (AMD EPYC).", "PBEsol relaxation and displacements, in VASP, in the small cell (72 atoms): 786 s on 16 vCPUs (AMD EPYC).", "RPBE relaxation and displacements, in VASP, in the small cell (72 atoms): 757 s on 16 vCPUs (Intel Xeon).", "r²SCAN single point at another spin, in VASP, in the small cell (72 atoms): 81 s on 16 vCPUs (AMD EPYC)."]}